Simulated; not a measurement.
{"series": "Adsorption of the hydrides of Ge, As, Se and Br on bare CoSi₂(111), ending in a Si–Co–Si trilayer", "what_changes": "the element", "about": "These values are gathered from the members' own records, and the series may have further members that aren't given here. A pair of members is compared in the methods that have both. The methods disagree on it if two put it in opposite orders, each by more than any stated margin, and it's otherwise too close to tell if one is within that margin. Signs are counted likewise. A percentage is null where the mean size is within the margin. Agreement between methods doesn't show that they're right.", "quantities": [{"quantity": "adsorption energy, in eV", "methods_and_checks": ["Plane-wave PAW DFT, with one adsorbate in a periodic slab's cell. A learned potential proposed the poses, r²SCAN+rVV10 relaxed the best, and the other functionals took its lowest structure, which they relaxed again on metals and left as it was elsewhere, so another form may be lower in them. Each value is for the lowest structure found in which the adsorbate stays whole, counted from the clean slab and the free adsorbate, and is negative for binding. A member that reacted in every start, or in effect in its lowest structure, is missing. Reactions weren't searched for and no barrier was calculated, so a member with no remark on a lower product may be only metastable too. Members can also differ in their cell, as each one's coverage shows, and unlike surfaces in their slab's thickness and in how fully they're ended."], "members": [{"member": "GeH4", "note": "0.9 per nm²; no bond to the surface; the search also met a lower product of a reaction, at -1.32 eV in r²SCAN+rVV10; its class is unchecked against measurements", "r²SCAN+rVV10": -0.21, "rev-vdW-DF2": -0.2, "vdW-DF2": -0.19}, {"member": "AsH3", "note": "0.9 per nm²; As bonded to the surface's Co at 2.29 Å; its class is unchecked against measurements", "r²SCAN+rVV10": -1.28, "rev-vdW-DF2": -1.0, "vdW-DF2": -0.32, "RPBE": -0.52}, {"member": "H2Se", "note": "0.9 per nm²; Se bonded to the surface's Co at 2.38 Å; the search also met a lower product of a reaction, at -2.26 eV in r²SCAN+rVV10; its class is unchecked against measurements", "r²SCAN+rVV10": -0.9, "rev-vdW-DF2": -0.74, "vdW-DF2": -0.2, "RPBE": -0.25}, {"member": "HBr", "note": "0.9 per nm²; no bond to the surface; the search also met a lower product of a reaction, at -2.00 eV in r²SCAN+rVV10; its class is unchecked against measurements", "r²SCAN+rVV10": -0.23, "rev-vdW-DF2": -0.23, "vdW-DF2": -0.2}], "agreement": {"margin": 0.05, "all methods": {"on_each_member's_sign": {"agree": 4, "disagree": 0}, "on_each_pair's_order": {"agree": 3, "disagree": 0, "too_close_to_tell": 3}}, "rev-vdW-DF2 against r²SCAN+rVV10": {"on_each_member's_sign": {"agree": 4, "disagree": 0}, "on_each_pair's_order": {"agree": 5, "disagree": 0, "too_close_to_tell": 1}, "mean_difference": 0.113, "mean_absolute_difference_as_percent_of_the_mean_size": 17.2, "mean_absolute_difference_in_changes_between_members_as_percent_of_their_mean_size": 25.5}, "vdW-DF2 against r²SCAN+rVV10": {"on_each_member's_sign": {"agree": 4, "disagree": 0}, "on_each_pair's_order": {"agree": 3, "disagree": 0, "too_close_to_tell": 3}, "mean_difference": 0.427, "mean_absolute_difference_as_percent_of_the_mean_size": 65.3, "mean_absolute_difference_in_changes_between_members_as_percent_of_their_mean_size": 89.9}, "RPBE against r²SCAN+rVV10": {"on_each_member's_sign": {"agree": 2, "disagree": 0}, "on_each_pair's_order": {"agree": 1, "disagree": 0}, "mean_difference": 0.705, "mean_absolute_difference_as_percent_of_the_mean_size": 64.7, "mean_absolute_difference_in_changes_between_members_as_percent_of_their_mean_size": 28.9}}}]}